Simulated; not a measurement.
{"formula": "K2InAsCl6", "space_group": "R3", "property": "effective masses", "method": {"name": "r²SCAN+rVV10 without spin–orbit coupling or phonons, as the bare bands' conductivity masses, averaged over each edge's carriers at 300 K", "program": "The DFT code and BoltzTraP2 26.3.1", "known_error": "In our tests against HSE06 with spin–orbit coupling, r²SCAN's mean masses were 8% off for the electrons of 12 semiconductors and 13% off for the holes of nine, which were mostly too light."}, "notes": ["A carrier's mass is the harmonic mean over directions.", "The distance to the next band is the least at one k-point, among the states within 0.1 eV of the edge.", "Spin–orbit coupling on its heavy atoms can change the masses markedly.", "The remaining notes are on the crystal's structure and ground state.", "The gap of a halide in r²SCAN+rVV10 is typically 25 to 35% too narrow, by our tests."], "caution": "The crystal's structure or ground state is in some doubt; see the notes after the results.", "values": {"electron_mass_mₑ": 0.66, "electron_masses_by_direction_mₑ": {"in the ab plane": 0.65, "along c": 0.67}, "electron_density_of_states_mass_mₑ": 1.4, "effective_density_of_conduction_states_at_300_K_per_cm3": 4.1e+19, "conduction_bottom_at": "Γ", "distance_to_the_next_conduction_band_eV": 0.0, "hole_mass_mₑ": 0.2, "hole_masses_by_direction_mₑ": {"in the ab plane": 0.19, "along c": 0.22}, "hole_density_of_states_mass_mₑ": 0.19, "effective_density_of_valence_states_at_300_K_per_cm3": 2e+18, "valence_top_at": "Γ", "distance_to_the_next_valence_band_eV": 2.76}, "structure": {"cell": {"a": 7.486, "c": 18.434}, "sites": [["K", "3a", 0, 0, 0], ["K", "3a", 0, 0, 0.494], ["In", "3a", 0, 0, 0.2193], ["As", "3a", 0, 0, 0.7143], ["Cl", "9b", 0.0341, 0.4291, 0.4548], ["Cl", "9b", 0.0899, 0.7222, 0.298]], "relaxed_in": "r²SCAN+rVV10", "starting_structure": "a guess, made by putting other elements into a known structure and scaling its cell"}, "ground_state": {"method": "r²SCAN+rVV10", "program": "dft", "energy_above_hull_meV_per_atom": 219, "magnetic_order": "none"}, "notes_on_the_results": {"notes": ["Two bands meet at the conduction bottom, to within 5 meV.", "The remaining notes are on the crystal's structure and ground state.", "The crystal's relaxation moved far from the starting structure."]}, "run_times": {"this_property": ["r²SCAN+rVV10 single point with band energies, 2 runs (10 atoms, 3×3×3 k-mesh): 6 s (bands at 1 k-point) and 26 s (bands at 40 k-points) on 4 vCPUs.", "r²SCAN+rVV10 single point with band energies, 5 runs (10 atoms, 3×3×3 k-mesh): from 10 s (bands at 272 k-points) to 19 s (bands at 320 k-points) on 16 vCPUs (Intel Xeon), summing to 83 s.", "BoltzTraP2, band interpolation and Boltzmann transport (10 atoms, 4 bands, 828 irreducible k-points): 28 s on 4 vCPUs (AMD EPYC).", "Together these used 26 vCPU-minutes."]}}